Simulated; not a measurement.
{"material": "P4/nmm LaOF(100) on I-42d ZnSnP₂(110)", "family": "junctions of semiconductors and insulators", "design": {"substrate": "ZnSnP2", "film": "LaOF", "fit": 1}, "method": "One abrupt interface between two stoichiometric slabs in vacuum, at 0 K, with the film strained to the substrate. Indices are on the axes of each space group's standard setting. Each crystal was relaxed beforehand in r²SCAN+rVV10 in VASP. The learned potential PET-MAD ranked its faces and endings, and with D3 chose the arrangement, and but for magnetic metals and some other magnets set the film's thinning and inner displacements and each slab's far face, which DFT holds as they are. r²SCAN+rVV10 in our DFT code (PAW, 480 eV, dipole correction) relaxed up to 6 Å on each side of the interface, and the same atoms of each slab alone, for up to three pairs of endings. The values are those of the pair with the highest work of separation less the cost of its two cuts, which is the potential's less what the bare slabs gain in DFT. Band edges are those of the unstrained bulk crystals in HSE06, plus any spin–orbit shift from r²SCAN in VASP, lined up by the atoms' potentials in each slab's middle, and followed to the interface along any field there.", "check_against_measurements": {"summary": "The valence offsets were compared with published measurements on 103 pairs, whatever face was measured, and the conduction offsets on 40, many of them derived from measured gaps. They were 0.91 and 0.93 eV off (root mean square). Half of the valence offsets were within 0.38 eV, but 19 missed by over 1 eV, and the worst by 3.9 eV. Sorted afterwards, those with a face that is said to be made neutral by a partly filled plane, or with a warning of a field, did no better than predicting no change, and those with a gap of over 6 eV were about 1.2 eV off. The work and the dipole are unchecked. About a fifth of the library was added after this comparison: most of its magnets, ordered alloys and semimetals, every crystal of over 24 atoms, and those with Pr, Nd or a noble gas.", "properties": {"valence offset": {"bar": "missed, with a mean error in a change of 0.92 eV, against a bar of 0.35 and 1.76 for predicting no change", "least_change_taken_as_resolved": "0.95 eV"}, "conduction offset": {"bar": "missed, with a mean error in a change of 0.70 eV, against a bar of 0.35 and 1.42 for predicting no change", "least_change_taken_as_resolved": "0.95 eV"}}}, "known_limit": "Our DFT code often warns that a k-mesh, which is shifted off Γ, lacks the crystal's symmetry. For 107 bulk crystals with that warning, the HSE06 gaps were within 0.1 eV of VASP's. Its effect on the slabs is untested.", "warnings": ["Nothing tests how far the two crystals would react in time, or whether this interface could be grown. Other faces, endings or oxygen contents can give very different values."], "substrate": {"formula": "ZnSnP2", "space_group": "I-42d", "lattice_lengths_A": [5.631, 5.631, 11.285], "face": "(110)", "cells_in_the_ending": 1, "outer_planes_before_relaxing": "ZnSnP₂, ZnSnP₂ at 2.1 Å", "on_the_relaxed_bare_face": "each element's outermost atom lies at a depth of 0.0 Å for P, 0.7 Å for Sn and 0.7 Å for Zn", "hse06_gap_eV": 1.72, "r2scan_rvv10_gap_without_spin_orbit_coupling_eV": 1.29, "spin_orbit_coupling_included": true, "bare_ionisation_energy_eV": 5.62, "bare_electron_affinity_eV": 3.9}, "film": {"formula": "LaOF", "space_group": "P4/nmm", "lattice_lengths_A": [4.059, 4.059, 5.797], "face": "(100)", "cells_in_the_ending": 1, "outer_planes_before_relaxing": "LaOF, LaOF at 2.0 Å", "on_the_relaxed_bare_face": "each element's outermost atom lies at a depth of 0.0 Å for O, 0.1 Å for F and 0.1 Å for La", "note": "The lattice lengths are the unstrained crystal's, and the bare levels the strained film's.", "hse06_gap_eV": 6.39, "r2scan_rvv10_gap_without_spin_orbit_coupling_eV": 5.02, "spin_orbit_coupling_included": true, "bare_ionisation_energy_eV": 5.75, "bare_electron_affinity_eV": -0.64}, "fit": "2 cells of LaOF(100) on 1 of ZnSnP₂(110), with [011] along [1-11], in 44.9 Å² and 102 atoms; the film is strained by −1.9% and −2.7% in the plane and +2.3% along its normal", "values": {"valence_offset_eV": -2.95, "conduction_offset_eV": 1.73, "work_of_separation_J_per_m2": 1.29, "shortest_distance_across_A": 2.06, "interface_dipole_eV": -2.81, "alignment": "straddling (type I), with the lower conduction edge in ZnSnP₂ and the higher valence edge in ZnSnP₂"}, "standard_errors": {}, "definitions": {"valence_offset_eV": "The film's valence edge less the substrate's.", "conduction_offset_eV": "The film's conduction edge less the substrate's.", "work_of_separation_J_per_m2": "The energy to part the interface into two relaxed slabs, with the film still strained.", "shortest_distance_across_A": "The shortest distance between an atom of the substrate and one of the film.", "interface_dipole_eV": "How far joining raises the film's levels against the substrate's, from where a common vacuum level puts them."}, "search": ["the learned potential PET-MAD, with D3's dispersion, relaxed 32 placings, and has a work of separation of 1.28 J/m² for this one", "ZnSnP₂ ends, before relaxing and in one cell of its face, in ZnSnP₂, ZnSnP₂ at 2.1 Å", "LaOF ends, before relaxing and in one cell of its face, in LaOF, LaOF at 2.0 Å"], "other_endings": [], "bonding": "shortest distance across 2.06 Å (O–Zn, the film's atom first); contacts within 1.17 times their covalent radii and 0.7 Å of both atoms' shortest: O–Zn 2.2 per nm² at 2.06 Å, O–Sn 2.2 per nm² at 2.07 Å, La–P 4.5 per nm² at 3.01–3.06 Å", "structure": {"cell_A": [[6.906, 0.0, 0.0], [-2.315, 6.506, 0.0], [0.0, 0.0, 56.0]], "symbols": "P Zn Sn P P Zn Sn P P Zn Sn P P Zn Sn P P Zn Sn P P Zn Sn P P Zn Sn P P Zn Sn P P Zn Sn P P Zn Sn P P Zn Sn P P Zn Sn P La O F La O F La O F La O F La O F La O F La O F La O F La O F La O F La O F La O F La O F La O F La O F La O F La O F La O F", "substrate_atoms": 48, "positions_from_the_learned_potential_A": [[5.89, 0.79, 7.68], [-0.83, 3.08, 8.27], [1.4, 6.22, 8.24], [1.23, 3.89, 7.61], [4.52, 3.98, 9.77], [2.24, 3.29, 9.71], [-2.28, 6.5, 9.83], [2.36, 0.92, 9.94], [1.2, 4.12, 11.72], [1.15, 6.5, 11.85], [5.74, 3.24, 11.84], [5.72, 0.73, 11.92], [2.25, 0.74, 13.74], [0.0, 0.0, 13.82], [2.3, 3.25, 13.82], [4.65, 4.14, 13.91], [5.8, 0.88, 15.73], [-1.16, 3.25, 15.82], [3.45, 0.0, 15.82], [1.09, 4.0, 15.9], [4.55, 4.0, 17.72], [2.3, 3.25, 17.81], [0.0, 0.0, 17.81], [2.35, 0.88, 17.89], [1.19, 4.14, 19.71], [3.45, 0.0, 19.8], [-1.16, 3.25, 19.8], [5.7, 0.74, 19.88], [2.25, 0.74, 21.7], [0.0, 0.0, 21.79], [2.3, 3.25, 21.79], [4.65, 4.14, 21.87], [5.8, 0.88, 23.69], [-1.16, 3.25, 23.78], [3.45, 0.0, 23.78], [1.09, 4.0, 23.86], [4.53, 4.01, 25.64], [2.29, 3.25, 25.78], [6.9, 0.01, 25.79], [2.35, 0.88, 25.84], [1.21, 4.15, 27.69], [3.4, 0.01, 27.77], [-1.14, 3.26, 27.68], [5.67, 0.76, 27.88], [2.28, 0.66, 29.7], [-2.24, 6.49, 29.73], [2.46, 3.07, 29.61], [4.67, 4.14, 29.73], [1.82, 6.01, 48.3], [6.24, 0.45, 48.39], [4.0, 2.03, 48.28], [2.69, 2.95, 46.38], [2.79, 5.32, 46.34], [2.86, 0.4, 46.3], [1.85, 5.98, 44.22], [6.34, 0.38, 44.25], [4.0, 2.03, 44.24], [2.7, 2.94, 42.16], [2.83, 5.3, 42.17], [2.87, 0.4, 42.17], [1.86, 5.99, 40.09], [6.34, 0.38, 40.09], [4.01, 2.03, 40.09], [2.7, 2.94, 38.01], [2.83, 5.3, 38.01], [2.87, 0.4, 38.01], [1.84, 5.99, 35.95], [6.34, 0.38, 35.91], [3.99, 2.04, 35.95], [2.71, 2.95, 33.87], [2.8, 5.3, 33.81], [2.86, 0.43, 33.96], [1.83, 6.04, 31.82], [6.33, 0.37, 31.63], [4.16, 1.95, 32.19], [-0.47, 2.75, 48.3], [1.63, 3.7, 48.39], [-0.61, 5.29, 48.28], [-1.92, 6.21, 46.38], [0.49, 2.07, 46.34], [5.15, 3.66, 46.3], [-0.45, 2.73, 44.22], [1.73, 3.63, 44.25], [-0.61, 5.28, 44.24], [-1.91, 6.19, 42.16], [0.53, 2.04, 42.17], [5.16, 3.65, 42.17], [-0.44, 2.73, 40.09], [1.73, 3.64, 40.09], [-0.6, 5.28, 40.09], [-1.91, 6.19, 38.01], [0.53, 2.04, 38.01], [5.16, 3.65, 38.01], [-0.45, 2.73, 35.95], [1.73, 3.63, 35.92], [-0.61, 5.29, 35.94], [-1.9, 6.19, 33.84], [0.53, 2.06, 33.81], [5.13, 3.64, 33.97], [-0.48, 2.71, 31.83], [1.76, 3.64, 31.47], [-0.36, 5.09, 32.34]], "relaxed_positions_A": [[5.89, 0.79, 7.68], [-0.83, 3.08, 8.27], [1.4, 6.22, 8.24], [1.23, 3.89, 7.61], [4.52, 3.98, 9.77], [2.24, 3.29, 9.71], [-2.28, 6.5, 9.83], [2.36, 0.92, 9.94], [1.2, 4.12, 11.72], [1.15, 6.5, 11.85], [5.74, 3.24, 11.84], [5.72, 0.73, 11.92], [2.25, 0.74, 13.74], [0.0, 0.0, 13.82], [2.3, 3.25, 13.82], [4.65, 4.14, 13.91], [5.8, 0.88, 15.73], [-1.16, 3.25, 15.82], [3.45, 0.0, 15.82], [1.09, 4.0, 15.9], [4.55, 4.0, 17.72], [2.3, 3.25, 17.81], [0.0, 0.0, 17.81], [2.35, 0.88, 17.89], [1.19, 4.14, 19.71], [3.45, 0.0, 19.8], [-1.16, 3.25, 19.8], [5.7, 0.74, 19.88], [2.25, 0.74, 21.7], [0.0, 0.0, 21.79], [2.3, 3.25, 21.79], [4.65, 4.14, 21.87], [5.8, 0.88, 23.69], [-1.16, 3.25, 23.78], [3.45, 0.0, 23.78], [1.09, 4.0, 23.86], [4.54, 4.01, 25.65], [2.29, 3.25, 25.78], [6.89, 0.01, 25.8], [2.34, 0.88, 25.85], [1.23, 4.14, 27.71], [3.4, 0.01, 27.76], [-1.12, 3.27, 27.68], [5.66, 0.76, 27.89], [2.3, 0.63, 29.73], [-2.23, 6.48, 29.72], [2.49, 3.04, 29.61], [4.7, 4.13, 29.76], [1.83, 6.0, 48.29], [6.25, 0.44, 48.38], [4.01, 2.03, 48.27], [2.69, 2.95, 46.37], [2.8, 5.31, 46.33], [2.86, 0.4, 46.3], [1.86, 5.98, 44.21], [6.35, 0.38, 44.24], [4.01, 2.03, 44.24], [2.71, 2.94, 42.16], [2.84, 5.29, 42.16], [2.87, 0.39, 42.16], [1.87, 5.98, 40.08], [6.35, 0.38, 40.08], [4.02, 2.02, 40.08], [2.71, 2.94, 38.01], [2.84, 5.29, 38.01], [2.87, 0.39, 38.01], [1.84, 5.99, 35.94], [6.34, 0.38, 35.91], [4.0, 2.03, 35.95], [2.72, 2.94, 33.86], [2.81, 5.29, 33.82], [2.86, 0.44, 33.97], [1.84, 6.04, 31.82], [6.34, 0.37, 31.63], [4.17, 1.94, 32.21], [-0.46, 2.75, 48.29], [1.64, 3.7, 48.38], [-0.6, 5.28, 48.27], [-1.92, 6.2, 46.37], [0.5, 2.06, 46.33], [5.16, 3.65, 46.3], [-0.44, 2.73, 44.21], [1.74, 3.63, 44.24], [-0.6, 5.28, 44.24], [-1.9, 6.19, 42.16], [0.54, 2.04, 42.16], [5.17, 3.64, 42.16], [-0.43, 2.73, 40.08], [1.74, 3.63, 40.08], [-0.59, 5.28, 40.08], [-1.9, 6.19, 38.01], [0.54, 2.04, 38.01], [5.17, 3.64, 38.01], [-0.45, 2.74, 35.94], [1.73, 3.63, 35.92], [-0.61, 5.28, 35.95], [-1.89, 6.18, 33.82], [0.53, 2.06, 33.81], [5.12, 3.64, 33.99], [-0.47, 2.7, 31.83], [1.76, 3.63, 31.46], [-0.33, 5.07, 32.37]], "largest_force_eV_per_A": 0.007}, "notes_on_the_results": {"warnings": ["In the slab of LaOF, the elements' potentials have shifted from the bulk's by amounts that differ by 0.30 eV, and their mean places its edges."]}, "run_times": ["structure search with the learned potential PET-MAD and D3 (102 atoms): 245 s on 16 vCPUs (AMD EPYC).", "r²SCAN+rVV10 potentials and edges of a bulk crystal in our DFT code, 2 runs (6 to 8 atoms): 4 to 7 s each on 16 vCPUs (AMD EPYC).", "HSE06 band edges of a bulk crystal in our DFT code, 2 runs (6 to 8 atoms): 8 to 9 s each on 16 vCPUs (AMD EPYC).", "r²SCAN+rVV10 relaxation of a slab in our DFT code, 3 runs (48 to 102 atoms): 102 to 762 s each on 16 vCPUs (Intel Xeon).", "r²SCAN+rVV10 single point of a slab in our DFT code, 3 runs (48 to 102 atoms): 24 to 246 s each on 16 vCPUs (AMD EPYC, Intel Xeon)."]}